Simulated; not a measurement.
{"property": "local vibrational modes of a defect", "host": "α-Al₂O₃", "formula": "Al2O3", "defect": "Hf on a site of Al paired with an interstitial H", "symbol": "Hf_Al–H_i", "charge": "-1", "space_group_of_the_host": "R-3c", "series": ["Local modes of an interstitial H paired with another defect, in α-Al₂O₃", "Local modes of Hf_Al–H_i in α-Al₂O₃, by charge", "Local modes of Hf_Al–H_i(-1) across hosts"], "method": "Every value is calculated by DFT, and not measured, in the plane-wave PAW program VASP 6.6.1, and is in the meta-GGA r²SCAN unless it's under another method's name. The cell has 80 sites, on the lattice of r²SCAN in our DFT code, with one mean-value k-point, a cutoff of 500 eV and the PAW files Al, H_GW, Hf_sv_GW and O_GW_new. Its charge has a uniform background, and its forces no correction for that. Each run began with a rough one in PBEsol, from neutral atoms, whose mismatch in charge can set off a BRMIX warning there. The form and spin that it starts from were the lowest at this charge in HSE06, in a search of many sites, shapes and spins in our DFT code, on an earlier build, in which this charge is stable for some Fermi levels. That leaves out states whose carrier spreads into the host's bands. Such a search misses a lower form in about 4% of cases. r²SCAN relaxed that start, and moved the light atom (H#1) by ±0.02 Å along three axes. The other force constants began as the perfect supercell's in r²SCAN, with guessed springs for new bonds. Those that a local mode needs were then calculated, by further moves along it, until at least 95% of it lay along calculated moves. That analysis is by our own code. To compare methods, the screened hybrid HSE06 and the GGAs PBEsol and RPBE were each set to relax the defect in that cell, and to move it there along the highest of those modes, up to three (only the highest of a degenerate set), allowing for a small change in their shape. All keep that one lattice. Each method's own would change its values. There is no dispersion term, spin–orbit coupling, temperature or zero-point expansion of the lattice.", "lab_check": "For modes of H, r²SCAN passed a check against 43 measured lines, mostly stretches, in Si, Ge, III–V and II–VI compounds and oxides. Taking the anharmonic fundamental where one is given, it was 3.3% off on average and 12% at worst, and its changes between defects in one host were 15% off, with the right sign in all 61 that were over 3%. Ten of those stretches have only a harmonic value, which was 5% too high on average. With the same anharmonic shifts, HSE06 was about 4% off (mostly too high), PBEsol 6% (mostly too low) and RPBE 3%. Over both H and heavier atoms, 45 isotope shifts were 4.6% off. Most of the measured lines were read in abstracts, reviews and tables, and no mode in a gap of the host's bands was among them.", "known_error": "In 95 defects in oxides, nitrides and other crystals with wide gaps, a cell of about twice this size changed local modes by 0.5% on average and 2.6% at most, but for one that relaxed otherwise. A 2×2×2 k-mesh changed those of about 120 defects by 0.2% on average and 3% at most. Harder PAW files at 950 eV changed 115 defects' modes by 0.5% on average and 7% at most. Moving every atom changed three defects' by at most 0.2%. A mode near a band's edge can count as local in one cell and not in another, and one can be missed if it's weakly localised, above all in a gap, or if it lies mostly on a displaced neighbour. Under 1,000 cm⁻¹ HSE06's values, which come from its forces, are now and then rough. ", "definitions": "A local mode here lies outside the perfect crystal's phonon bands (over 1% above their top, or in a gap and 2.5% clear of them), and has at least 30% of its kinetic energy on the light atoms and their neighbours. The defect's other atoms may have modes of their own, which are given apart, and only where they were calculated and lie over 2% above the bands. The point group is that of the atoms within about 3 Å of the defect, to 0.05 Å. Modes that it makes degenerate are given as one, at their mean, since the cell's shape and its k-points can split them, and can lower the point group too. Wavenumbers are harmonic unless they're called anharmonic, and are for each element's commonest isotope. Whether a mode shows in infrared absorption or Raman scattering isn't calculated. A light atom's force constants and own wavenumbers are with every other atom held, along its three principal axes, and aren't lines of a spectrum. Its quartiles are those of the wavenumbers among which its kinetic energy along that axis is shared once all atoms move. Inside the host's bands these are rough, since they rest mostly on the perfect crystal's force constants, and are no sharp lines. A small v is a vacancy.", "structure_in_r²SCAN": {"shape": "One Hf lies on a 6-fold site of Al, with 1 H at 1.75 Å and 6 O at 2.06 to 2.21 Å. One H lies between the sites, with 1 Al at 1.69 Å and 1 Hf at 1.75 Å. Those two atoms are 1.75 Å apart.", "point_group": "C1, but within 0.15 Å of C3", "atoms_Å": {"H#1": "0.000 0.000 0.000", "Al#2": "-0.011 0.054 1.688", "Hf#3": "-0.011 0.024 -1.746", "O#4": "0.811 -1.535 1.129", "O#5": "-1.794 0.168 1.100"}, "largest_force_left_eV/Å": 0.007}, "electrons_in_r²SCAN": {"net_spin_μB": 1, "moments_in_the_atoms'_spheres_μB": {"Hf#3": 0.7}, "least_gap_within_one_spin_at_the_k_point_eV": 0.82, "energies_of_other_net_spins_above_it_unrelaxed_eV": {"3 μB": 5.02}}, "top_of_the_host's_phonon_bands_in_r²SCAN": "877 cm⁻¹, from the force constants of a perfect cell of 190 sites. Those lack the long-range field of the longest longitudinal optical waves, which may lie higher, or in a gap. Without that field a gap among the optical bands can also close, and a mode in it then isn't listed.", "local_modes": [{"r²SCAN_wavenumber_cm⁻¹": 2365, "degeneracy": 1, "lies": "170% above the host's phonon bands", "motion": "It mainly stretches Hf#3–H#1.", "shares_of_its_kinetic_energy": {"H#1": 0.99}, "moves_for_a_longest_of_1": {"H#1": "-0.02 0.03 -1.00"}, "changes_of_bonds_with_those_moves": {"H#1–Al#2": 1.0, "H#1–Hf#3": -1.0, "H#1–O#4": 0.58, "H#1–O#5": 0.51}, "direction_of_H#1's_move": "2° from the c axis", "isotopes_in_r²SCAN": [{"change": "D in place of H at H#1", "wavenumber_cm⁻¹": 1682, "shift_cm⁻¹": -683.4, "ratio_of_H's_to_D's": 1.406}], "by_method_cm⁻¹": {"r²SCAN": 2365, "HSE06": 2357, "PBEsol": 2330, "RPBE": 2363}, "methods'_range_as_%_of_their_mean": 1.5}, {"r²SCAN_wavenumber_cm⁻¹": 1213, "degeneracy": 1, "lies": "38% above the host's phonon bands", "shares_of_its_kinetic_energy": {"H#1": 0.92, "O#5": 0.03}, "moves_for_a_longest_of_1": {"H#1": "0.98 -0.19 -0.02"}, "changes_of_bonds_with_those_moves": {"H#1–O#4": -0.54, "H#1–O#5": 0.91}, "direction_of_H#1's_move": "89° from the c axis", "isotopes_in_r²SCAN": [{"change": "D in place of H at H#1", "wavenumber_cm⁻¹": 899, "shift_cm⁻¹": -313.8, "ratio_of_H's_to_D's": 1.349}, {"change": "¹⁸O in place of ¹⁶O at O#5", "wavenumber_cm⁻¹": 1211, "shift_cm⁻¹": -2.2}], "by_method_cm⁻¹": {"r²SCAN": 1213, "HSE06": 1203, "PBEsol": 1142, "RPBE": 1162}, "methods'_range_as_%_of_their_mean": 6.0}, {"r²SCAN_wavenumber_cm⁻¹": 1188, "degeneracy": 1, "lies": "35% above the host's phonon bands", "shares_of_its_kinetic_energy": {"H#1": 0.93, "O#4": 0.02}, "moves_for_a_longest_of_1": {"H#1": "0.18 0.98 0.02"}, "changes_of_bonds_with_those_moves": {"H#1–O#4": 0.68}, "direction_of_H#1's_move": "89° from the c axis", "isotopes_in_r²SCAN": [{"change": "D in place of H at H#1", "no_value": "It then mixes with other modes, or no longer counts as local."}], "by_method_cm⁻¹": {"r²SCAN": 1188, "HSE06": 1179, "PBEsol": 1097, "RPBE": 1120}, "methods'_range_as_%_of_their_mean": 7.9}], "light_atoms_in_r²SCAN": [{"atom": "H#1", "neighbours_Å": {"Al#2": 1.689, "Hf#3": 1.746, "O#4": 2.071, "O#5": 2.111}, "principal_axes": [{"axis": "0.02 -0.03 1.00", "force_constant_eV/Å²": 20.5, "own_wavenumber_cm⁻¹": 2354, "quartiles_cm⁻¹": [2370, 2370, 2370]}, {"axis": "0.95 -0.31 -0.02", "force_constant_eV/Å²": 5.1, "own_wavenumber_cm⁻¹": 1173, "quartiles_cm⁻¹": [1210, 1210, 1210]}, {"axis": "0.31 0.95 0.02", "force_constant_eV/Å²": 4.9, "own_wavenumber_cm⁻¹": 1149, "quartiles_cm⁻¹": [1190, 1190, 1190]}], "harmonic_zero_point_energy_saved_by_D_meV": 84}], "bonds_by_method_Å": {"H#1–Al#2": {"r²SCAN": 1.689, "HSE06": 1.689, "PBEsol": 1.706, "RPBE": 1.69}}, "host_crystal": {"primitive_cell_Å": ["-4.7596 0.0000 0.0000", "2.3798 -4.1219 0.0000", "-2.3798 1.3740 4.3321"], "supercell_matrices": {"80 sites": [[-2, -2, 0], [-2, 0, 0], [0, 0, -2]]}}, "run_times": ["r²SCAN relaxation, force constants and local modes, in VASP, in the small cell (81 atoms): 1,992 s on 16 vCPUs (AMD EPYC).", "HSE06 relaxation and displacements, in VASP, in the small cell (81 atoms): 3,457 s on 32 vCPUs (Intel Xeon).", "PBEsol relaxation and displacements, in VASP, in the small cell (81 atoms): 603 s on 16 vCPUs (AMD EPYC).", "RPBE relaxation and displacements, in VASP, in the small cell (81 atoms): 1,036 s on 16 vCPUs (AMD EPYC).", "r²SCAN single point at another spin, in VASP, in the small cell (81 atoms): 97 s on 16 vCPUs (Intel Xeon)."]}